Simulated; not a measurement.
{"subject": "Segregation of Ru to the Σ9 (221)[1-10] symmetric tilt boundary of Ir (fcc)", "series": ["Guests at the Σ9 (221)[1-10] symmetric tilt boundary of Ir (fcc), in which the guest changes", "Ru at the grain boundaries of Ir (fcc), in which the boundary changes", "Ru at the Σ9 (221)[1-10] symmetric tilt boundary of fcc metals, in which the host changes"], "method": "Plane-wave PAW r²SCAN, at a cutoff of 570 eV, with no spin–orbit coupling, zero-point energy or entropy. The periodic cell has 152 sites and one guest for every 0.89 nm² of the boundary, 9.8 Å from its images. Its size is fixed, and its second boundary, whose atoms are held, is 12.5 Å away. The learned potential PET-MAD proposed forms at the boundary from 21 starts. r²SCAN relaxed 6 of those forms, mostly the likeliest to be lowest. The perfect crystal, in a cell of 108 sites, was searched likewise. The starts had the guest both on sites and in holes, and an atom that it replaces goes to the perfect crystal. A guest beside a vacancy wasn't tried, and a large one may lie lower there. Relaxations ran to 0.015 eV/Å, looser than the program's default, on 4 k-points with a Gaussian smearing of 0.25 eV. Each energy is a single point on 28 k-points, at a smearing of 0.15 eV, with a search for lower electronic states, extrapolated to no smearing. In those the program solves a few k-points and interpolates to the rest, which isn't its default, and the search's trials take a coarser mesh. The other cells' meshes are about as dense. The other methods are such single points on r²SCAN's lowest structures, scaled to their own volume of Ir: PBEsol (360 eV, lengths × 0.9959) and RPBE (360 eV, lengths × 1.011). Neighbours are an element's atoms up to 1.25 times as far as its nearest. A segregation energy is a form's energy less that of the guest's lowest form in the perfect crystal, so a negative one means that the boundary binds it. Whether the guest would dissolve or precipitate isn't tested.", "known_errors": "In our tests on 14 cases in metals, twice the area moved the lowest segregation energy by 0.04 eV on average (6% of the mean size, and at most 0.20 eV), and the change in the work of separation by 0.05 eV on average (5% of the mean size, and at most 0.39 eV). Harder searches on other potentials found a form over 0.05 eV lower, in the bulk or at the boundary, in none of 40 random cases, and on the faces in 1 of 40.", "lab_check": "This sort missed its lab check, of segregation energies in metals. Differences between guests' enthalpies in one metal were off by 0.43 eV, or 139% of their measured size. The median of three of our higher-energy boundaries stood for a polycrystal. Ours is the lowest site's energy at 0 K, while a measurement is made hot, and averages over many sites.", "clean_boundary": {"method": "r²SCAN", "crystal": "fcc", "sigma": 9, "disorientation_deg": 38.94, "energy_J_m2": 1.286, "excess_volume_A": 0.3, "work_of_separation_J_m2": 4.45, "roomiest_hole_radius_A": 2.12, "roomiest_hole_radius_in_the_bulk_A": 1.92, "repeat_in_coincidence_cells": 1, "found_by": "A search of 1,811 trials on interatomic potentials, ranked by the learned PET-MAD, varied the grains' slide, the boundary's number of atoms and its repeat, at the crystal's composition. r²SCAN relaxed the lowest candidates, and this is the lowest of those that ended soundly, or the simplest that ties with it."}, "in_the_perfect_crystal": [{"form": "in place of Ir", "r²SCAN": {"site_without_the_guest": {"neighbours": "12 Ir at a mean 2.72 Å", "Voronoi_volume_A3": 14.2}, "guest_to_neighbours_A": {"Ir": [2.71, 2.71, 2.71, 2.71, 2.71, 2.71, 2.71, 2.71, 2.71, 2.71, 2.71, 2.71]}, "guest_Voronoi_volume_A3": 14.0, "largest_move_of_the_host_A": 0.01, "guest_Bader_charge_e": 0.38}}], "at_the_boundary": [{"form": "in place of Ir, 3.7 Å from the plane", "such_places_per_nm2": 9.02, "r²SCAN": {"site_without_the_guest": {"neighbours": "12 Ir at a mean 2.72 Å", "Voronoi_volume_A3": 14.2}, "guest_to_neighbours_A": {"Ir": [2.66, 2.7, 2.7, 2.71, 2.71, 2.71, 2.71, 2.71, 2.71, 2.72, 2.74, 2.74]}, "guest_Voronoi_volume_A3": 14.1, "largest_move_of_the_host_A": 0.01, "guest_Bader_charge_e": 0.41, "segregation_energy_eV": -0.06}}, {"form": "in place of Ir, 3.0 Å from the plane (the tightest site)", "such_places_per_nm2": 9.02, "r²SCAN": {"site_without_the_guest": {"neighbours": "12 Ir at a mean 2.71 Å", "Voronoi_volume_A3": 14.0}, "guest_to_neighbours_A": {"Ir": [2.64, 2.66, 2.66, 2.7, 2.71, 2.71, 2.71, 2.71, 2.71, 2.71, 2.71, 2.72]}, "guest_Voronoi_volume_A3": 13.8, "largest_move_of_the_host_A": 0.02, "guest_Bader_charge_e": 0.38, "segregation_energy_eV": 0.0}}, {"form": "in place of Ir, 1.2 Å from the plane (the roomiest site)", "such_places_per_nm2": 9.02, "r²SCAN": {"site_without_the_guest": {"neighbours": "10 Ir at a mean 2.68 Å", "Voronoi_volume_A3": 15.4}, "guest_to_neighbours_A": {"Ir": [2.55, 2.61, 2.61, 2.66, 2.66, 2.68, 2.72, 2.72, 2.79, 2.79]}, "guest_Voronoi_volume_A3": 15.3, "largest_move_of_the_host_A": 0.03, "guest_Bader_charge_e": 0.38, "segregation_energy_eV": 0.09}}, {"form": "in place of Ir, 1.7 Å from the plane", "such_places_per_nm2": 9.02, "r²SCAN": {"site_without_the_guest": {"neighbours": "11 Ir at a mean 2.72 Å", "Voronoi_volume_A3": 15.1}, "guest_to_neighbours_A": {"Ir": [2.67, 2.67, 2.68, 2.68, 2.71, 2.71, 2.71, 2.74, 2.74, 2.77, 2.77]}, "guest_Voronoi_volume_A3": 15.0, "largest_move_of_the_host_A": 0.03, "guest_Bader_charge_e": 0.35, "segregation_energy_eV": 0.11}}, {"form": "in place of Ir, 2.4 Å from the plane", "such_places_per_nm2": 9.02, "r²SCAN": {"site_without_the_guest": {"neighbours": "11 Ir at a mean 2.71 Å", "Voronoi_volume_A3": 15.1}, "guest_to_neighbours_A": {"Ir": [2.69, 2.69, 2.69, 2.69, 2.69, 2.7, 2.7, 2.71, 2.71, 2.71, 2.71]}, "guest_Voronoi_volume_A3": 14.9, "largest_move_of_the_host_A": 0.03, "guest_Bader_charge_e": 0.37, "segregation_energy_eV": 0.14}}, {"form": "in place of Ir, 0.6 Å from the plane", "such_places_per_nm2": 9.02, "r²SCAN": {"site_without_the_guest": {"neighbours": "10 Ir at a mean 2.67 Å", "Voronoi_volume_A3": 14.9}, "guest_to_neighbours_A": {"Ir": [2.54, 2.61, 2.61, 2.63, 2.66, 2.67, 2.69, 2.7, 2.72, 2.72]}, "guest_Voronoi_volume_A3": 14.6, "largest_move_of_the_host_A": 0.03, "guest_Bader_charge_e": 0.35, "segregation_energy_eV": 0.19}}], "lowest_form": {"segregation_energy_eV": {"r²SCAN": -0.06, "PBEsol": -0.05, "RPBE": -0.05}, "agreement": "In r²SCAN the boundary binds the guest. In PBEsol and RPBE the value is within 0.05 eV of zero. They span 0.01 eV, or 17% of the largest."}, "cohesion": {"method": "The cell is parted at the weakest cut that was found for the clean boundary (others may be as weak) by 13 Å of vacuum, with a dipole correction, and relaxed. The change in the work of separation is the guest's energy on the faces less that in its lowest form at the boundary (Rice and Wang's measure), so a positive one strengthens it and a negative one embrittles it. This is ideal brittle parting, with no plasticity, and it matters only as far as the guest gathers there. r²SCAN relaxed 3 of the potential's forms on the faces.", "lab_check": "This sort passed its lab check, of the sign of a guest's effect on cohesion in metals. Most of those measurements are loose, and the size of the change is unchecked.", "with_the_guest_in_its_lowest_form_on_or_just_under_either_face": {"form": "in place of Ir, 2.5 Å beneath the outermost plane of a face", "r²SCAN": {"site_without_the_guest": {"neighbours": "12 Ir at a mean 2.71 Å", "Voronoi_volume_A3": 14.0}, "guest_to_neighbours_A": {"Ir": [2.56, 2.67, 2.67, 2.69, 2.7, 2.7, 2.71, 2.71, 2.73, 2.73, 2.75, 2.76]}, "guest_Voronoi_volume_A3": 13.9, "largest_move_of_the_host_A": 0.02, "guest_Bader_charge_e": 0.44, "change_in_work_function_eV": -0.01, "segregation_energy_eV": -0.13}, "change_in_work_of_separation_eV_per_guest": {"r²SCAN": -0.07, "PBEsol": -0.07, "RPBE": -0.07}, "at_this_coverage": {"r²SCAN": {"J_m2": -0.01, "percent_of_the_clean_work": -0.3}}, "agreement": "The methods agree on the sign. In r²SCAN, PBEsol and RPBE it lowers the work of separation of the boundary. They span 0.00 eV, or 0% of the largest."}, "with_the_guest_left_where_that_cut_finds_it": "That cut misses the guest, which stays 3.1 Å under a face."}, "structure": {"about": "The lowest form at the boundary, relaxed in r²SCAN, in Å, from the guest outwards. The boundary is normal to z.", "cell": [[5.438, 8.156, 0.0], [-5.438, 8.156, 0.0], [0.0, 0.0, 24.958]], "atoms": "Ru 0.00 0.00 0.00; Ir 0.00 0.94 2.49; Ir -1.35 -2.24 -0.64; Ir 1.35 -2.24 -0.64; Ir -2.71 0.00 -0.01; Ir 2.71 0.00 -0.01; Ir -1.35 2.27 0.61; Ir 1.35 2.27 0.61; Ir -1.35 1.34 -1.93; Ir 1.35 1.34 -1.93; Ir 0.00 -0.89 -2.56; Ir -1.36 -1.39 1.94; Ir 1.36 -1.39 1.94; Ir -2.72 0.94 2.50; Ir 2.72 0.94 2.50; Ir 0.00 -3.62 1.26; Ir -2.72 -0.90 -2.57; Ir 2.72 -0.90 -2.57; Ir 0.00 3.63 -1.31; Ir 0.00 -0.96 4.21; Ir 1.36 3.12 3.12; Ir -1.36 3.12 3.12; Ir -1.36 -3.14 -3.21; Ir 1.36 -3.14 -3.21; Ir -2.72 -3.61 1.26; Ir 2.72 -3.61 1.26; Ir 0.00 2.73 -3.83; Ir 0.00 -4.52 -1.31; Ir -4.08 1.35 -1.93; Ir 4.08 1.35 -1.93; Ir 0.00 4.54 1.26; Ir -2.72 3.63 -1.31; Ir 2.72 3.63 -1.31; Ir 1.36 0.46 -4.50; Ir -1.36 0.46 -4.50; Ir -4.08 -1.39 1.95; Ir 4.08 -1.39 1.95; Ir -2.72 -0.95 4.21; Ir 2.72 -0.95 4.21; Ir -5.44 0.00 -0.01; Ir 2.72 2.73 -3.84; Ir 0.00 -1.79 -5.14; Ir -2.72 2.73 -3.84; Ir 1.36 -3.13 4.83; Ir -1.36 -3.13 4.83; Ir 0.00 2.69 5.39; Ir -1.36 -5.88 0.61; Ir 1.36 -5.88 0.61; Ir -1.36 -5.03 3.12; Ir 1.36 -5.03 3.12; Ir -2.72 -1.79 -5.13; Ir 2.72 -1.79 -5.13; Ir -1.36 5.90 -0.64; Ir 1.36 5.90 -0.64; Ir -4.08 0.46 -4.50; Ir 4.08 0.46 -4.50; Ir -1.36 5.01 -3.21; Ir 1.36 5.01 -3.21; Ir 1.36 0.46 6.07; Ir -1.36 0.46 6.07; Ir 2.72 2.69 5.39; Ir -2.72 2.69 5.39; Ir 0.00 -5.43 -3.83; Ir 0.00 1.82 -6.41; Ir 0.00 -1.80 6.72; Ir 1.36 5.03 4.83; Ir -1.36 5.03 4.83; Ir -1.36 -4.07 -5.76; Ir 1.36 -4.07 -5.76; Ir -1.36 4.09 -5.76; Ir 1.36 4.09 -5.76; Ir 2.72 1.82 -6.41; Ir -2.72 1.82 -6.41; Ir -1.36 -0.40 -7.09; Ir 1.36 -0.40 -7.09; Ir 4.08 0.46 6.07; Ir -4.08 0.46 6.07; Ir 2.72 -1.80 6.72; Ir -2.72 -1.80 6.72; Ir 0.00 -7.21 2.50; Ir 0.00 -5.47 5.39; Ir 0.00 7.26 -2.57; Ir 0.00 -2.74 -7.65; Ir 0.00 6.36 -5.13; Ir 0.00 1.83 7.97; Ir -4.08 -0.40 -7.09; Ir 4.08 -0.40 -7.09; Ir 0.00 7.21 4.21; Ir 1.36 -4.08 7.34; Ir -1.36 -4.08 7.34; Ir 1.36 4.08 7.34; Ir -1.36 4.08 7.34; Ir -2.72 -2.74 -7.65; Ir 2.72 -2.74 -7.65; Ir 2.72 1.82 7.97; Ir -2.72 1.82 7.97; Ir 1.36 -0.44 8.64; Ir -1.36 -0.44 8.64; Ir 1.36 3.24 -8.27; Ir -1.36 3.24 -8.27; Ir 0.00 -6.34 -6.41; Ir 0.00 6.36 6.72; Ir 0.00 5.42 -7.65; Ir 0.00 -0.84 -9.36; Ir -4.08 -0.44 8.64; Ir 4.08 -0.44 8.64; Ir 0.00 -2.73 9.27; Ir -1.36 -4.92 -8.27; Ir 1.36 -4.92 -8.27; Ir -2.72 -0.84 -9.36; Ir 2.72 -0.84 -9.36; Ir 2.72 -2.73 9.27; Ir -2.72 -2.73 9.27; Ir 1.36 1.34 -9.98; Ir -1.36 1.34 -9.98; Ir 0.00 -6.33 7.97; Ir 1.36 3.18 9.91; Ir -1.36 3.18 9.91; Ir 0.00 0.94 10.54; Ir 0.00 5.43 9.27; Ir -4.08 1.34 -9.98; Ir 4.08 1.34 -9.98; Ir -2.72 0.94 10.54; Ir 2.72 0.94 10.54; Ir 0.00 3.68 -10.53; Ir 1.36 -4.97 9.91; Ir -1.36 -4.97 9.91; Ir 1.36 -1.35 11.17; Ir -1.36 -1.35 11.17; Ir 0.00 -4.48 -10.53; Ir -2.72 3.68 -10.53; Ir 2.72 3.68 -10.53; Ir -1.36 -2.26 -11.22; Ir 1.36 -2.26 -11.22; Ir 0.00 0.01 -11.87; Ir 0.00 7.32 -9.36; Ir -4.08 -1.35 11.17; Ir 4.08 -1.35 11.17; Ir -2.72 0.01 -11.87; Ir 2.72 0.01 -11.87; Ir 0.00 -3.62 11.84; Ir 2.72 -3.62 11.84; Ir -2.72 -3.62 11.84; Ir 0.00 4.54 11.84; Ir -1.36 5.90 -11.22; Ir 1.36 5.90 -11.22; Ir -1.36 2.28 12.47; Ir 1.36 2.28 12.47; Ir 0.00 -7.22 10.54; Ir 1.36 -5.87 12.47; Ir -1.36 -5.87 12.47; Ir 0.00 -8.15 -11.87"}, "run_times": ["relaxations with the learned potential PET-MAD, which propose the guest's sites, 3 runs (108 to 152 atoms): 188 to 235 s each on 16 vCPUs (AMD EPYC).", "r²SCAN relaxation, 4 runs (108 to 109 atoms): 135 to 591 s each on 8 vCPUs (AMD EPYC).", "r²SCAN single point, with a search for lower electronic states, in the DFT code, 8 runs (108 to 152 atoms): 302 to 4,877 s each on 16 vCPUs (AMD EPYC, Intel Xeon).", "r²SCAN single point, with a search for lower electronic states, in the DFT code, 2 runs (108 to 152 atoms): 52 to 83 s each on one H200.", "PBEsol stresses of the perfect crystal, for its lattice, in the DFT code (1 atoms): 5 s on 16 vCPUs (AMD EPYC).", "PBEsol single point, with a search for lower electronic states, in the DFT code, 2 runs (108 atoms): 196 to 259 s each on 8 vCPUs (AMD EPYC).", "RPBE stresses of the perfect crystal, for its lattice, in the DFT code (1 atoms): 5 s on 16 vCPUs (AMD EPYC).", "RPBE single point, with a search for lower electronic states, in the DFT code, 2 runs (108 atoms): 175 to 401 s each on 8 vCPUs (AMD EPYC).", "r²SCAN relaxation, 2 runs (152 atoms): 17 to 19 s each on one H200.", "r²SCAN relaxation, 7 runs (152 atoms): 258 to 989 s each on 16 vCPUs (AMD EPYC, Intel Xeon).", "PBEsol single point, with a search for lower electronic states, in the DFT code (152 atoms): 743 s on 16 vCPUs (Intel Xeon).", "PBEsol single point, with a search for lower electronic states, in the DFT code, 4 runs (152 atoms): 23 to 36 s each on one H100.", "RPBE single point, with a search for lower electronic states, in the DFT code (152 atoms): 560 s on 16 vCPUs (Intel Xeon).", "RPBE single point, with a search for lower electronic states, in the DFT code, 4 runs (152 atoms): 24 to 39 s each on one H100.", "r²SCAN relaxation, 4 runs (152 atoms): 20 to 23 s each on one H100.", "r²SCAN single point, with a search for lower electronic states, in the DFT code, 2 runs (152 atoms): 86 to 94 s each on one H100."]}